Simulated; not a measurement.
{"property": "how strain changes a point defect's energies", "host": "3C-SiC", "formula": "SiC", "defect": "P on a site of Si paired with a vacancy of Si", "symbol": "P_Si–v_Si", "method": "Plane-wave PAW DFT, in a supercell of 256 sites with one k-point away from Γ, Gaussian smearing of 0.01 eV and no symmetry, at 0 K and without vibrations, dispersion or spin–orbit coupling. Each charge starts from its own lowest site, structure and spin, which a search of many sites, rebonded shapes and random moves had found in r²SCAN and HSE06, without strain and with an older build. Other low shapes or spins were tried again here, and any that came lower was taken. HSE06 relaxed the atoms to 0.005 eV/Å without strain, and to 0.01 at each strain of the series. DD-r²SCAN and r²SCAN each moved the atoms again, without strain. Each method has its own lattice and elastic constants, and its cutoff's middle is 390 eV in HSE06, 450 eV in DD-r²SCAN and 450 eV in r²SCAN. DD-r²SCAN is a dielectric-dependent global hybrid on r²SCAN, whose 15.3% of exact exchange is the inverse of r²SCAN's optical permittivity. G₀W₀ gives only the slope of the host's gap, on r²SCAN's orbitals and lattice and among 6×6×6 k-points. Each relaxed cell was searched for lower electronic states, with an open shell's net spin held. A strained one starts from the unstrained structure and magnetic order, so another form may come lower under strain. Dipoles come from the stress less the perfect supercell's, averaged over the defect's own symmetry. Charged formation energies have Kumagai and Oba's correction, with r²SCAN's static permittivity and its slope in the strain. Their dipoles take the band edge's own slope, in place of the program's estimated offset.", "known_error": "Against measurements, and as a share of their mean size, HSE06 missed the volumes of 12 dopants in Si, Ge, GaAs and diamond by 20% on average, the pressure shifts of 16 levels in Si, Ge, GaAs and InP by 19%, and the traceless dipoles of 6 defects in Si and diamond by 26%, with every clear sign right. Most of those levels' shifts are largely the band's own. No other host was checked, and so no oxide or nitride.", "definitions": "Strain and stress are positive in tension. The conventional cell's a lies along x and its b in the plane of x and y, and tensors are listed as xx, yy, zz, yz, xz and xy. The elastic dipole is minus the formation energy's slope in the strain, with the atoms' chemical potentials fixed. The relaxation volume is that energy's slope in the pressure, where 1 Å³ is 6.24 meV/GPa. It's the crystal's change of volume at a fixed number of sites. An atom's listed neighbours are only its nearest, and may leave out bonds that are over about a tenth longer. So these volumes and the series leave out the new site that a vacancy's atom may take elsewhere, which its formation volume and enthalpy would include. A charged defect's values depend on where its electrons go, and have the Fermi level tied to the valence band's top unless they name the conduction band. Where a strain splits either edge, dipoles and slopes take its mean, while the series takes the highest valence state and the lowest conduction one. Under biaxial strain the crystal is a film on the named plane with a free face, and under uniaxial stress a bar along the named direction with free sides, both by linear elasticity. Slopes are for the printed orientation under each equivalent plane or direction. The series takes at each sign the one that lowers the energy most, as if the defect could turn. Each charge is oriented and turned by itself, so the difference of two charges' printed slopes needn't be a level's.", "notes": ["At the charge 0: Another spin lay close in the search, so the spin is uncertain.", "By the search it can also take the charge +1, at which it wasn't strained."], "host_crystal": {"space_group": "F-43m", "a_b_c_Å": {"HSE06": [4.349, 4.349, 4.349], "DD-r²SCAN": [4.344, 4.344, 4.344], "r²SCAN": [4.357, 4.357, 4.357]}, "volume_per_atom_Å3": {"HSE06": 10.28, "DD-r²SCAN": 10.25, "r²SCAN": 10.34}, "bulk_modulus_GPa": {"HSE06": 232, "DD-r²SCAN": 235, "r²SCAN": 226}, "elastic_constants_in_HSE06_GPa": {"C11": 416, "C12": 140, "C44": 259}, "band_gap_eV": {"HSE06": 2.22, "DD-r²SCAN": 2.6, "r²SCAN": 1.72}, "gap_under_pressure_meV_per_GPa": {"HSE06": -2.6, "DD-r²SCAN": -1.9, "r²SCAN": -2.8, "G₀W₀": -0.7}, "dipole_to_add_per_unit_charge_for_the_conduction_band_in_HSE06_eV": [-0.6, -0.6, -0.6, 0.0, 0.0, 0.0]}, "states": [{"charge": 0, "net_spin_μB": 3, "structure_in_HSE06": {"point_group_within_0.04_Å": "m", "in_words": "One P has 4 C at 1.75 to 1.84 Å, and lies on a site of Si, which in the perfect crystal has 4 neighbours at a mean 1.88 Å. A site of Si, which in the perfect crystal has 4 neighbours at a mean 1.88 Å, is empty, with 4 C at 2.02 to 2.07 Å from its middle. The largest moments, in μB, are 0.55 on C, 0.53 on C, 0.53 on C and 0.31 on C.", "nearest_atoms_Å": ["P 1.08 -0.01 -1.08", "C 0.12 -1.09 -0.12", "C 2.15 1.05 -0.05", "C 0.05 1.05 -2.15", "C 2.16 -1.03 -2.16", "C -2.27 1.19 -0.11", "C 0.11 1.19 2.27", "C -2.28 -1.19 2.28"]}, "Bader_charges_and_volumes_in_HSE06": "P +2.61 e and 6.2 Å³; the perfect host's C -2.86 e and 16.3 Å³; the perfect host's Si +2.86 e and 4.3 Å³", "elastic_dipole_eV": {"HSE06": [0.2, -1.5, 0.2, -0.2, -1.0, 0.2], "DD-r²SCAN": [0.4, -1.4, 0.4, -0.1, -1.0, 0.1], "r²SCAN": [0.3, -1.4, 0.3, -0.1, -1.0, 0.1]}, "relaxation_volume_Å3": {"HSE06": -0.2, "DD-r²SCAN": -0.2, "r²SCAN": -0.2}, "slopes_of_the_formation_energy": {"meV_per_%_of_biaxial_strain": {"(0 0 1), (1 0 0)": {"HSE06": 14, "DD-r²SCAN": 13, "r²SCAN": 13}, "(0 1 0)": {"HSE06": -14, "DD-r²SCAN": -16, "r²SCAN": -15}}, "meV_per_%_of_strain_under_uniaxial_stress": {"[1 1 0], [0 1 -1]": {"HSE06": 6, "DD-r²SCAN": 6, "r²SCAN": 6}, "[1 -1 0], [0 1 1]": {"HSE06": 9, "DD-r²SCAN": 8, "r²SCAN": 8}, "[1 0 -1]": {"HSE06": -17, "DD-r²SCAN": -19, "r²SCAN": -17}, "[1 0 1]": {"HSE06": 2, "DD-r²SCAN": 1, "r²SCAN": 2}}}}, {"charge": -1, "net_spin_μB": 2, "structure_in_HSE06": {"point_group_within_0.04_Å": "m", "in_words": "One P has 4 C at 1.70 to 1.85 Å, and lies on a site of Si, which in the perfect crystal has 4 neighbours at a mean 1.88 Å. A site of Si, which in the perfect crystal has 4 neighbours at a mean 1.88 Å, is empty, with 4 C at 2.03 to 2.06 Å from its middle. The largest moments, in μB, are 0.45 on C, 0.44 on C and 0.40 on C.", "nearest_atoms_Å": ["P -1.08 -0.03 1.08", "C -0.14 -1.09 0.14", "C -0.06 1.06 2.15", "C -2.15 1.06 0.06", "C -2.18 -1.01 2.18", "C 2.26 -1.12 -2.26", "C -0.08 1.20 -2.27", "C 2.27 1.20 0.08"]}, "Bader_charges_and_volumes_in_HSE06": "P +2.64 e and 6.1 Å³", "elastic_dipole_eV": {"HSE06": [0.6, -2.1, 0.6, -2.2, -3.6, 2.2], "DD-r²SCAN": [1.3, -2.8, 1.3, -1.4, -4.0, 1.4], "r²SCAN": [0.8, -2.1, 0.8, -2.0, -3.6, 2.0]}, "relaxation_volume_Å3": {"HSE06": -0.2, "DD-r²SCAN": 0.0, "r²SCAN": -0.1}, "relaxation_volume_with_the_Fermi_level_at_the_conduction_band_Å3": {"HSE06": 0.2, "DD-r²SCAN": 0.3, "r²SCAN": 0.3}, "slopes_of_the_formation_energy": {"meV_per_%_of_biaxial_strain": {"(0 0 1), (1 0 0)": {"HSE06": 19, "DD-r²SCAN": 23, "r²SCAN": 18}, "(0 1 0)": {"HSE06": -27, "DD-r²SCAN": -45, "r²SCAN": -29}}, "meV_per_%_of_strain_under_uniaxial_stress": {"[1 1 0], [0 1 -1]": {"HSE06": -11, "DD-r²SCAN": -1, "r²SCAN": -10}, "[1 -1 0], [0 1 1]": {"HSE06": 31, "DD-r²SCAN": 26, "r²SCAN": 28}, "[1 0 -1]": {"HSE06": -48, "DD-r²SCAN": -61, "r²SCAN": -49}, "[1 0 1]": {"HSE06": 20, "DD-r²SCAN": 14, "r²SCAN": 18}}}}], "levels": [{"transition": "(0/-1)", "above_the_valence_band_eV": {"HSE06": 1.92, "DD-r²SCAN": 2.12, "r²SCAN": 1.54}, "growth_of_its_distance_from_the_valence_band_meV_per_GPa": {"HSE06": 0, "DD-r²SCAN": 1, "r²SCAN": 1}, "growth_of_its_distance_from_the_conduction_band_meV_per_GPa": {"HSE06": -3, "DD-r²SCAN": -3, "r²SCAN": -3}}], "agreement_of_the_methods": "Each of the defect's volumes and slopes has 3 methods. Of the 10 that aren't close to zero, they agree on every sign, and their range is a median 18% of the largest size.", "series_in_HSE06": {"hydrostatic_pressure": {"volume_change_%": [-1.5, 0.0, 1.5], "pressure_GPa": [3.59, 0.0, -3.38], "band_gap_eV": [2.214, 2.224, 2.232], "charge_0": {"change_in_formation_energy_meV": [-13, 0, -2], "mean_distance_from_P_to_its_4_nearest_C_Å": [1.798, 1.807, 1.815], "mean_distance_from_an_empty_site_of_Si_to_its_neighbours_Å": [2.022, 2.05, 2.078]}, "charge_-1": {"change_in_formation_energy_meV": [-12, 0, -2], "mean_distance_from_P_to_its_4_nearest_C_Å": [1.796, 1.804, 1.813], "mean_distance_from_an_empty_site_of_Si_to_its_neighbours_Å": [2.012, 2.039, 2.065]}, "(0/-1)_above_the_valence_band_eV": [1.923, 1.922, 1.922]}, "biaxial_strain_on_(0 0 1)_unless_another_is_named": {"strain_%": [-2.0, -1.0, 0.0, 1.0, 2.0], "stress_GPa": [-9.89, -4.78, 0.0, 4.47, 8.65], "volume_change_per_unit_strain": 1.33, "band_gap_eV": [2.02, 2.123, 2.224, 2.052, 1.89], "rise_of_the_valence_top_beyond_its_mean_slope_meV": [89, 42, 0, 77, 153], "what_spin–orbit_coupling_would_add_to_that_rise_meV": [-1, -1, 0, -5, -6], "charge_0": {"plane": ["(0 0 1)", "(0 0 1)", null, "(0 1 0)", "(0 1 0)"], "change_in_formation_energy_meV": [-92, -30, 0, -29, -85], "mean_distance_from_P_to_its_4_nearest_C_Å": [1.791, 1.799, 1.807, 1.813, 1.82], "mean_distance_from_an_empty_site_of_Si_to_its_neighbours_Å": [2.003, 2.026, 2.05, 2.076, 2.1]}, "charge_-1": {"plane": ["(0 0 1)", "(0 0 1)", null, "(0 1 0)", "(0 1 0)"], "change_in_formation_energy_meV": [-218, -84, 0, -126, -280], "mean_distance_from_P_to_its_4_nearest_C_Å": [1.788, 1.796, 1.804, 1.81, 1.817], "mean_distance_from_an_empty_site_of_Si_to_its_neighbours_Å": [1.99, 2.015, 2.039, 2.062, 2.085]}, "(0/-1)_above_the_valence_band_eV": [1.796, 1.868, 1.922, 1.825, 1.728]}, "uniaxial_stress_along_[1 1 0]_unless_another_is_named": {"strain_%": [-1.0, 0.0, 1.0], "stress_GPa": [-5.02, 0.0, 4.76], "volume_change_per_unit_strain": 0.7, "band_gap_eV": [2.122, 2.224, 2.128], "rise_of_the_valence_top_beyond_its_mean_slope_meV": [70, 0, 40], "what_spin–orbit_coupling_would_add_to_that_rise_meV": [-6, 0, -4], "charge_0": {"direction": ["[1 -1 0]", null, "[1 0 -1]"], "change_in_formation_energy_meV": [-18, 0, -25], "mean_distance_from_P_to_its_4_nearest_C_Å": [1.802, 1.807, 1.809], "mean_distance_from_an_empty_site_of_Si_to_its_neighbours_Å": [2.038, 2.05, 2.064]}, "charge_-1": {"direction": ["[1 -1 0]", null, "[1 0 -1]"], "change_in_formation_energy_meV": [-111, 0, -99], "mean_distance_from_P_to_its_4_nearest_C_Å": [1.8, 1.804, 1.806], "mean_distance_from_an_empty_site_of_Si_to_its_neighbours_Å": [2.025, 2.039, 2.05]}, "(0/-1)_above_the_valence_band_eV": [1.829, 1.922, 1.848]}}, "run_times": ["r²SCAN relaxation and search for lower states of the perfect supercell, in the DFT code (256 atoms): 128 s on 8 vCPUs (AMD EPYC).", "r²SCAN relaxation, in the DFT code, 2 runs (255 atoms): 122 to 137 s each on 8 vCPUs (AMD EPYC 9755).", "HSE06 relaxation and search for lower states of the perfect supercell, in the DFT code (256 atoms): 32 s on one H200.", "HSE06 relaxation, in the DFT code, 2 runs (255 atoms): 16 to 17 s each on one H100.", "HSE06 relaxation and search for lower states, in the DFT code, 2 runs (255 atoms): 33 to 40 s each on one H100.", "HSE06 relaxations and searches for lower states under strain of the perfect supercell, in the DFT code, 4 runs (256 atoms): 43 to 72 s each on one H200.", "HSE06 relaxations and searches for lower states under strain of the perfect supercell, in the DFT code (256 atoms): 42 s on one H100.", "HSE06 relaxations and searches for lower states under strain, in the DFT code, 2 runs (255 atoms): 165 to 189 s each on one H100.", "DD-r²SCAN relaxation and search for lower states of the perfect supercell, in the DFT code (256 atoms): 35 s on one H200.", "DD-r²SCAN relaxation and search for lower states, in the DFT code, 2 runs (255 atoms): 47 to 63 s each on one H100.", "r²SCAN relaxation and search for lower states, in the DFT code, 2 runs (255 atoms): 465 to 553 s each on 8 vCPUs (AMD EPYC 9755)."]}